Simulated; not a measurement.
{"film": "amorphous In–Ga oxide (In:Ga = 2:1)", "defect": "an oxygen vacancy", "series": "Oxygen vacancies in amorphous In–Ga oxide (In:Ga = 2:1), from site to site", "method": "Plane-wave PAW DFT in our DFT code, at the one k-point (¼, ¼, ¼) and at the film's own fixed lattice. r²SCAN found the structures, with the middle of a smooth cutoff at 330 eV in the searches and then at 540 eV. HSE06, DD-PBE0 and HISS are single points at those structures, at 510 eV. DD-PBE0 has 1/ε∞ = 0.259 of exact exchange, by the film's calculated ε∞, and HISS is a double range-separated hybrid. An even number of electrons was relaxed without spin, and then tested for a lower magnetic state in r²SCAN, but in the hybrids only at saddles with a narrow gap. \"HSE06, relaxed\" is no single point, but has each structure converged again in HSE06. At each charge DFT relaxed starting structures about the site, and for a full shell that stayed there a learned potential proposed more. The lowest form at the site was taken, which needn't be the lowest in the cell. Where hops were searched, it then settled, step by step, into any lower minimum that it reaches with its electrons kept, either over less than 0.2 eV or, if that minimum is no hop away, by a way no higher than its lowest hop. Values are for the settled form unless they say otherwise. A vacancy lies at that O site of the perfect film which is left over when all O are matched to those by the least movement, so it can move while trapped electrons stay on some of the same metals. An ionised one often settles at another site, and its main level then includes that move. Annealing, which wasn't done, would let an ionised one find lower sites and the glass close up further about it, and so raise its levels. A hop moves an O or H by over 1.5 Å to another site, or changes what an H is bonded to. It keeps any trapped electrons at every minimum and saddle on its way, and in r²SCAN has a barrier back of at least 0.15 eV. Its barrier is r²SCAN's highest saddle over the start, with no zero-point energy or correction for images. Where it has several, those within 0.1 eV of that one were tested too, and some lower ones, as where its prefactor is large. Its rate adds the waiting time over any of them that lengthens the wait by a quarter or more in some method. An untested one may still be the slowest. A rate is along that one way, and counts no time in any minimum but the start. A hop's end may fall further. A single hop may be undone, so these aren't the activation energies of diffusion. Climbing-image nudged elastic bands (NEBs) ran towards the likeliest neighbouring minima. A saddle was sought at each hump, and any that converged was relaxed down both sides, until saddles, or NEBs with no hump, joined the two ends, or a few rounds had run. The lowest hops found are given, with each sort of end in turn. Rates are from harmonic transition-state theory with quantum modes and no thermal expansion, times Skodje and Truhlar's tunnelling factor for a parabolic barrier. A prefactor is one saddle's rate divided by exp(−barrier/kT), so it includes the zero-point energy, which the barrier leaves out. Every method's rate has r²SCAN's prefactor, in which any other mode within 15 cm⁻¹ of zero counts as 15. The modes are the whole cell's, at the lower cutoff. Structures and charges are r²SCAN's. In, Ga and Zn count as bonded to O within 2.65, 2.35 and 2.5 Å, and to H within 2.45, 2.2 and 2.25. A bond to O is broken or made if it passes that by 0.15 Å on both sides. Coordinates are in Å from the O, the vacant site, the H or the middle of two H.", "film's_making": "The film is modelled by 8 cubic, periodic and stoichiometric cells of 180 atoms, with no surface and no hydrogen of their own. A learned potential cooled each from a melt, at 10 K/ps from 1,900 to 700 K, at no pressure. r²SCAN relaxed the cells to zero pressure, though a cube keeps a shear stress of about 1 GPa, and aged them: it put a vacancy (neutral, and +2) or a proton at each O, or a hydride beside each metal atom, relaxed, undid that and relaxed again, and kept any form that was over 0.04 eV lower with no O–O or metal–metal bond. A wider search can still find lower ones. A sputtered or ALD film isn't made so, and its structure may differ.", "known_errors": "At 34 sites r²SCAN's search was repeated with twice the effort and another seed. Of their 50 lowest barriers, 37 stayed within 0.05 eV. The rest moved by a median of 24%, and three several-fold, mostly as the defect began in another form. At the full cutoff and with opposite finite differences, 12 hops' r²SCAN prefactors moved by 0.08 of a decade (root mean square; 20%), but the harmonic approximation itself wasn't tested. Converged again in cells eight times as large, in r²SCAN at the lower cutoff, 61 barriers moved by 0.10 eV (root mean square; 12% of their mean), and most where the defect rearranges the film widely. Nine more had saddles whose filled level lay over r²SCAN's conduction edge or within 0.3 eV of it, and at least four of those ionised. Even with their electrons kept at the defect, the nine fell by 25% on average (17% in HSE06 at those structures), and two by over 75%. At the same structures, 31 r²SCAN barriers differed in VASP by 0.05 eV (root mean square; 6%). Against the RPA at the same structures, 36 barriers of defects with H were on average 12% lower in r²SCAN, and 7 to 8% in HSE06 and DD-PBE0, while HISS's scattered by 12%. For 24 of bare vacancies, the root mean square difference was 5% in HSE06 and DD-PBE0, 10% in r²SCAN and 14% in HISS. ", "lab_check": "We found no measured barrier or rate that is known to be this defect's, so these values are unchecked. Models of films' anneals and transistors' drift that were built on like calculations have missed their tests against measurements.", "cell": {"atoms": "In48 Ga24 O108", "side_Å": 13.21, "film's_density_g/cm³": 6.44}, "site": "cell 7, site 137 (In4), an O that was chosen at random, apart from its cell's others", "charges": [{"charge": "+2", "start": {"vacant_O_site_in_the_perfect_film,_which_isn't_the_chosen_one": {"its_metals_(and_how_many_O_each_has)": "In at 2.09 Å (6 O), In at 2.11 Å (6 O), In at 2.24 Å (6 O), In at 2.29 Å (7 O)", "Bader_charge_e": -1.27, "electron's_potential_energy_over_the_mean_at_O_eV": 0.18}}, "search": "31 relaxations at neighbouring places, 103 NEBs and 110 saddles", "hops": [{"hop": "the vacancy moves", "saddles_on_the_way": 1, "film's_change": {"furthest_move": "O by 1.90 Å", "move_over_0.5_Å": "6 O, 3 In and 1 Ga", "bonds_broken": "4 In–O and 2 Ga–O", "bonds_made": "7 In–O and 1 Ga–O"}, "saddle": {"its_unstable_mode_moves_most": "O", "moving_O's_metals": "In at 2.03 Å (5 O), In at 2.22 Å (7 O), In at 2.23 Å (6 O)", "atoms_within_3.5_Å_of_the_moving_O_xyz": "O 0.00 0.00 0.00; In -0.69 -1.89 -0.28; In 0.85 1.24 1.64; In 0.99 1.08 -1.68; O 0.57 2.52 -0.29; O -1.01 0.41 -2.41; Ga -2.23 1.02 -1.05; O -0.27 -0.18 2.87; O -2.40 1.48 0.79; O 2.67 0.09 1.38; In -2.21 -0.16 2.08; O 0.48 -2.28 -2.11; O -2.64 -1.63 0.66; O -0.36 -3.15 1.42", "imaginary_wavenumber_cm⁻¹": 82}, "end": {"metals_about_the_emptied_site": "In2Ga"}, "end_over_the_start_eV": {"r²SCAN": -0.08, "HSE06": -0.18, "DD-PBE0": -0.19, "HISS": -0.34, "HSE06, relaxed": -0.2}, "barrier_eV": {"r²SCAN": 0.38, "HSE06": 0.33, "DD-PBE0": 0.32, "HISS": 0.25, "HSE06, relaxed": 0.32}, "barrier's_range_across_methods": {"eV": 0.13, "percent_of_their_mean": 41}, "zero-point_change_eV": 0.0, "rates": {"100 °C": {"prefactor_THz": 6.7, "log10_of_the_rate_per_second": {"r²SCAN": 7.6, "HSE06": 8.4, "DD-PBE0": 8.5, "HISS": 9.4, "HSE06, relaxed": 8.5}, "range_in_decades": 1.8}, "250 °C": {"prefactor_THz": 7.5, "log10_of_the_rate_per_second": {"r²SCAN": 9.2, "HSE06": 9.7, "DD-PBE0": 9.8, "HISS": 10.4, "HSE06, relaxed": 9.8}, "range_in_decades": 1.3}, "400 °C": {"prefactor_THz": 7.9, "log10_of_the_rate_per_second": {"r²SCAN": 10.0, "HSE06": 10.5, "DD-PBE0": 10.5, "HISS": 11.0, "HSE06, relaxed": 10.5}, "range_in_decades": 1.0}}}, {"hop": "the vacancy moves", "saddles_on_the_way": 3, "at_the_highest": "a rearrangement on the way", "film's_change": {"furthest_move": "O by 2.52 Å", "move_over_0.5_Å": "11 O, 3 In and 3 Ga", "bonds_broken": "8 In–O and 6 Ga–O", "bonds_made": "7 In–O and 4 Ga–O"}, "saddle": {"its_unstable_mode_moves_most": "Ga", "moving_O's_metals": "Ga at 1.92 Å (5 O), In at 2.20 Å (6 O), In at 2.34 Å (5 O)", "atoms_within_3.5_Å_of_the_moving_O_xyz": "O 0.00 0.00 0.00; Ga 1.51 -1.15 0.30; In -0.48 0.98 1.90; In -2.16 -0.87 -0.23; Ga 1.50 1.61 -1.11; O 1.68 0.16 2.05; O 1.29 -2.05 -1.42; O 0.32 2.87 -0.48; O -2.30 -0.38 1.78; O -1.97 2.14 0.71; O -2.53 0.52 -1.71; O 1.03 -2.62 1.42; O 3.03 1.08 -0.32; O 1.53 0.82 -2.74; In -1.82 2.47 -1.32", "imaginary_wavenumber_cm⁻¹": 148}, "end": {"metals_about_the_emptied_site": "In3Ga"}, "end_over_the_start_eV": {"r²SCAN": 0.29, "HSE06": 0.27, "DD-PBE0": 0.27, "HISS": 0.26, "HSE06, relaxed": 0.28}, "barrier_eV": {"r²SCAN": 1.22, "HSE06": 1.31, "DD-PBE0": 1.32, "HISS": 1.47, "HSE06, relaxed": 1.24}, "barrier's_range_across_methods": {"eV": 0.25, "percent_of_their_mean": 19}, "zero-point_change_eV": -0.06, "other_saddles_that_slow_it": [{"over_r²SCAN's_highest_eV": {"r²SCAN": -0.14, "HSE06": -0.26, "DD-PBE0": -0.27, "HISS": -0.4}, "imaginary_wavenumber_cm⁻¹": 38, "zero-point_change_eV": -0.01, "prefactor_THz": {"100 °C": 27.0, "250 °C": 28.0, "400 °C": 29.0}}], "rates": {"100 °C": {"prefactor_THz": 310.0, "log10_of_the_rate_per_second": {"r²SCAN": -2.0, "HSE06": -3.2, "DD-PBE0": -3.3, "HISS": -5.4, "HSE06, relaxed": -2.3}, "range_in_decades": 3.3}, "250 °C": {"prefactor_THz": 280.0, "log10_of_the_rate_per_second": {"r²SCAN": 2.5, "HSE06": 1.8, "DD-PBE0": 1.7, "HISS": 0.3, "HSE06, relaxed": 2.5}, "range_in_decades": 2.2}, "400 °C": {"prefactor_THz": 270.0, "log10_of_the_rate_per_second": {"r²SCAN": 5.0, "HSE06": 4.6, "DD-PBE0": 4.5, "HISS": 3.4, "HSE06, relaxed": 5.1}, "range_in_decades": 1.7}}, "notes": ["Its rates count the other saddle given too, while the barrier and the prefactor beside them are those of r²SCAN's highest alone. A height over it is from single points at both saddles, as the search left them, with spin tested only at a narrow gap. Relaxed HSE06 takes HSE06's."]}, {"hop": "the vacancy moves", "saddles_on_the_way": 3, "film's_change": {"furthest_move": "O by 2.90 Å", "move_over_0.5_Å": "12 O, 3 In and 3 Ga", "bonds_broken": "5 In–O and 5 Ga–O", "bonds_made": "8 In–O and 4 Ga–O"}, "saddle": {"its_unstable_mode_moves_most": "Ga", "moving_O's_metals": "In at 2.08 Å (6 O), In at 2.12 Å (5 O), Ga at 2.30 Å (4 O), In at 2.33 Å (7 O)", "atoms_within_3.5_Å_of_the_moving_O_xyz": "O 0.00 0.00 0.00; In -1.36 -0.60 1.44; In 0.71 1.98 -0.19; Ga -0.74 -0.88 -2.00; In 2.01 -1.17 -0.09; O 0.43 -2.14 -1.36; O 2.15 0.81 -1.40; O -2.09 1.35 1.53; O -2.07 -2.41 0.37; O 1.82 -1.80 2.13; O -2.58 -0.90 -2.00; O -0.05 2.80 -1.90; O -0.21 0.08 -3.44; O -0.02 3.20 1.39", "imaginary_wavenumber_cm⁻¹": 107}, "end": {"metals_about_the_emptied_site": "In2Ga2"}, "end_over_the_start_eV": {"r²SCAN": 0.7, "HSE06": 0.78, "DD-PBE0": 0.79, "HISS": 0.88}, "barrier_eV": {"r²SCAN": 1.39, "HSE06": 1.45, "DD-PBE0": 1.47, "HISS": 1.59, "HSE06, relaxed": 1.46}, "barrier's_range_across_methods": {"eV": 0.2, "percent_of_their_mean": 13}, "zero-point_change_eV": -0.03, "rates": {"100 °C": {"prefactor_THz": 68.0, "log10_of_the_rate_per_second": {"r²SCAN": -5.0, "HSE06": -5.8, "DD-PBE0": -6.0, "HISS": -7.6, "HSE06, relaxed": -5.8}, "range_in_decades": 2.6}, "250 °C": {"prefactor_THz": 66.0, "log10_of_the_rate_per_second": {"r²SCAN": 0.4, "HSE06": -0.2, "DD-PBE0": -0.3, "HISS": -1.5, "HSE06, relaxed": -0.2}, "range_in_decades": 1.9}, "400 °C": {"prefactor_THz": 65.0, "log10_of_the_rate_per_second": {"r²SCAN": 3.4, "HSE06": 2.9, "DD-PBE0": 2.8, "HISS": 1.9, "HSE06, relaxed": 2.9}, "range_in_decades": 1.5}}, "notes": ["At the end, relaxing in HSE06 led to another structure, with a move of 1.1 Å, so that has no value."]}], "notes": ["The search ended while the defect was still finding lower forms, so few of this one's hops were tried."]}, {"charge": "0", "start": {"vacant_O_site_in_the_perfect_film": {"its_metals_(and_how_many_O_each_has)": "In at 2.12 Å (5 O), In at 2.15 Å (6 O), In at 2.24 Å (6 O), In at 2.26 Å (6 O)", "Bader_charge_e": -1.28, "electron's_potential_energy_over_the_mean_at_O_eV": -0.06}, "trapped_electrons": {"of_the_highest_filled_level": "In with 4 O has 15% (and gains 0.50 e), In with 5 O has 13% (and gains 0.44 e)", "closest_of_those_metals": "In–In at 3.37 Å, against 4.17 in the perfect film"}}, "search": "16 relaxations at neighbouring places, 13 NEBs and 16 saddles", "ionising": "It can give electrons to the conduction band. In r²SCAN the lowest such way found has its top 0.35 eV over the start. That is only an upper bound, and has no rate, since the band lies well over its true edge at this k-point.", "hops": "None with a converged saddle and its electrons trapped all the way was found within about 3.5 eV, which doesn't show that there is none."}], "note_on_the_runs": "A run of rough relaxations has up to four, with the time of all and the steps of the longest.", "run_times": ["rough r²SCAN relaxations of a search, in our DFT code, 15 runs (179 atoms): 163 to 647 s each on 8 vCPUs (AMD EPYC, Intel Xeon).", "rough r²SCAN bands, with their saddles and descents, in our DFT code, 116 runs (179 atoms): 100 to 3,032 s each on 8 vCPUs (AMD EPYC, Intel Xeon).", "r²SCAN saddle search and single point, in our DFT code, 4 runs (179 atoms): 390 to 1,092 s each on 8 vCPUs (Intel Xeon).", "single points in HSE06, DD-PBE0, HISS, with the search for lower states, in our DFT code, 6 runs (179 atoms): 42 to 67 s each on one H100.", "HSE06 saddle search and single point, in our DFT code, 3 runs (179 atoms): 34 to 56 s each on one H100.", "r²SCAN relaxation and single point, in our DFT code, 3 runs (179 atoms): 218 to 596 s each on 8 vCPUs (AMD EPYC, Intel Xeon).", "HSE06 relaxation and single point, in our DFT code, 3 runs (179 atoms): 23 to 28 s each on one H100.", "the whole cell's rough r²SCAN force constants, by finite differences, in our DFT code, 6 runs (179 atoms): 198 to 245 s each on one H100.", "single points in r²SCAN, HSE06, DD-PBE0, HISS, with the search for lower states, in our DFT code, 3 runs (179 atoms): 42 to 49 s each on one H100."]}